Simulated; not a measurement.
{"formula": "YAg(SO4)2", "space_group": "P2_1/m", "property": "orbital make-up of the electronic states", "method": {"name": "r²SCAN, with Löwdin's projections of the states", "program": "our DFT code", "known_error": "In our tests on 61 crystals, our DFT code and VASP agreed within 0.05 eV on a centre and 1 point on a share nine times in ten, but another choice of orbitals often changes a share by 10 to 60% of itself, and typically moves a centre by 0.1 eV, or by 0.3 for an early metal's d and 0.7 for a metal's p."}, "notes": ["Our DFT code projects the states on free atoms' orbitals, made orthogonal by Löwdin's method, and our own script averages over energy, so counts and shares are approximate.", "A shell's centre is the mean energy of the middle 80% of its filled states, over all its element's atoms, and its marks are the means around their 10% and 90% points. Its count includes its share of the bonds, so a formally empty shell has one too.", "What a shell has below the lowest energy that is counted, as in the 2s bands of N, O and F, is left out, so its count can be short.", "Energies are from the valence-band top, and states are counted down to −12 eV. A shell may have gaps between its marks, so its centre is a mean and needn't be a level. Weight in a distant band can pull a mark far out, and the centre too.", "The shares of the highest filled and the lowest empty state are means over any states that are degenerate with them. Those within 0.3 eV can differ, since a flatter band nearby can outweigh that state.", "The d shell of Y is wide enough to take in part of the neighbours' states, so its weight in the filled states can be too high.", "The remaining notes are on the crystal's structure and ground state.", "r²SCAN puts Cu's and Ag's filled d levels too high, so such a compound's gap is typically 0.8 to 1.5 eV too narrow, and can close."], "caution": "Some of these results are doubtful; see the notes after them.", "structure": {"cell": {"a": 4.712, "b": 6.862, "c": 9.926, "beta": 95.3}, "sites": [["Ag", "2e", 0.1595, 0.25, 0.36], ["Y", "2e", 0.1576, 0.25, 0.8305], ["S", "2e", 0.631, 0.25, 0.0721], ["S", "2e", 0.6834, 0.25, 0.6061], ["O", "2e", 0.3157, 0.25, 0.0612], ["O", "2e", 0.3839, 0.25, 0.6395], ["O", "2e", 0.6911, 0.25, 0.4602], ["O", "2e", 0.7108, 0.25, 0.9291], ["O", "4f", 0.1623, 0.5803, 0.3263], ["O", "4f", 0.2547, 0.5759, 0.8562]], "relaxed_in": "r²SCAN", "starting_structure": "a guess, made by putting other elements into another crystal's structure, and relaxing or resizing it with learned potentials"}, "values": {"filled_shells": {"Ag 4d": {"electrons_per_atom": 9.9, "centre_eV": -1.22, "lower_mark_eV": -2.7, "upper_mark_eV": -0.5}, "Y 4d": {"electrons_per_atom": 1.1, "centre_eV": -5.6, "lower_mark_eV": -9.3, "upper_mark_eV": -2.6}, "S 3p": {"electrons_per_atom": 1.2, "centre_eV": -7.81, "lower_mark_eV": -8.4, "upper_mark_eV": -5.6}, "O 2p": {"electrons_per_atom": 4.9, "centre_eV": -4.52, "lower_mark_eV": -8.4, "upper_mark_eV": -2.1}}, "shares_within_0.3_eV_of_the_valence_band_top_percent": {"Ag 4d": 70, "O 2p": 24, "the rest": 5}, "shares_within_0.3_eV_of_the_conduction_band_bottom_percent": {"O 2p": 4, "Y 4d": 1, "Ag 4d": 1, "S 3p": 1, "the rest": 94}, "shares_of_the_highest_filled_state_percent": {"Ag 4d": 67, "O 2p": 28, "the rest": 4}, "shares_of_the_lowest_empty_state_percent": {"O 2p": 2, "Y 4d": 1, "Ag 4d": 1, "the rest": 96}}, "ground_state": {"method": "r²SCAN", "program": "our DFT code", "energy_above_hull_meV_per_atom": 0, "magnetic_order": "none"}, "notes_on_the_results": {"notes": ["The rest of the states lies in shells that aren't named, such as most elements' outer s, or in no orbital, as between the atoms. At the conduction-band bottom it is so large that the named shells are a poor description. Most metals' empty p shells aren't projected on, so their neighbours' counts and shares take in part of that weight."]}, "run_times": {"this_property": ["Our DFT code, r²SCAN single point with density of states (24 atoms, 72 k-points, 576-point k-mesh for the density of states): 34 s on 16 vCPUs (AMD EPYC)."]}}